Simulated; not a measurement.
{"subject": "Diffusion of C along the Σ3 (111)[1-10] symmetric tilt boundary of Nb (bcc)", "series": ["Solutes and the host's own atoms diffusing along the Σ3 (111)[1-10] symmetric tilt boundary of Nb (bcc), in which the moving element changes", "Diffusion of C along grain boundaries of Nb (bcc), in which the boundary changes", "Diffusion of C along the Σ3 (111)[1-10] symmetric tilt boundary of metals, in which the host changes"], "method": "Plane-wave PAW r²SCAN, at a cutoff of 390 eV, with no spin–orbit coupling, zero-point energy, tunnelling or entropy. The periodic cell has 112 sites and one defect, 9.3 Å from its images. Its size is fixed, as are the atoms at its second boundary, 13.5 Å away. The perfect crystal's cell has 128 sites, and meshes that are about as dense. A learned potential proposed the defect's forms and the hops between them, some of several atoms at once, within about 4.5 Å of the boundary. An optimiser of ours then relaxed on r²SCAN's forces the forms that might be lowest, and the forms and saddles of the lowest routes, aiming at 0.03 eV/Å, on 6 k-points and with a Gaussian smearing of 0.25 eV. Those runs had no spin. Hops in which atoms pass from site to site in a ring round the cell were left out. Each relaxed hop was traced from end to end, in steps that move no atom by more than about 1 Å, so a short one may have no points but its ends and its top. No frequencies were calculated. Each energy is a single point on 30 k-points, with a search for lower electronic states, extrapolated from a smearing of 0.15 eV. There the program solves a few k-points and interpolates to the rest, and the search's trials take a coarser mesh. The other methods are such single points on r²SCAN's deciding structures, on 30 k-points, scaled to their own volume of Nb: PBEsol (390 eV, lengths × 0.99) and RPBE (390 eV, lengths × 1.0079). Lengths, charges and moments are r²SCAN's. A route is a chain of hops that carries C on without end, at least partly along the named direction, and its migration barrier is its highest point over that defect's lowest form. Each activation energy counts from the lowest state in its own cell, so where the boundary binds the mover it can have a higher one than the crystal and still carry more. An activation energy adds the cost of forming that defect from the lowest state of C in the same cell, with the host's atoms taken from or given to the perfect crystal. C was made to travel only as an interstitial.", "known_errors": "In random cases without a gap, a second search, twice as hard and on another potential, changed the easiest direction's value by 0.03 eV on average (2% of the mean value), and by over 0.1 eV in 4 of 32, and the other direction's by 0.02 eV on average (1% of the mean value), and by over 0.1 eV in 3 of 32. In tests, mostly of metals' grain boundaries, a new search in a cell of about twice the area changed the easiest direction's value by 0.15 eV on average (8% of the mean value), and by over 0.1 eV in 7 of 12, and the other direction's by 0.13 eV on average (6% of the mean value), and by over 0.1 eV in 3 of 11. One ordered boundary or interface at 0 K isn't a real one, which is more disordered and has many routes.", "lab_check": "This sort missed its lab check, of activation energies in metals. Differences between guests in one metal were off by 0.41 eV, or 148% of their measured size. Differences between metals' self-diffusion were off by 0.50 eV, or 54% of their measured size. Most guests' measurements are of the triple product, which includes segregation, and were compared with the route's top over the guest in the perfect crystal. The median of three of our higher-energy boundaries stood for a polycrystal. Each was taken in its easiest direction, though a real polycrystal needs the harder ones too.", "clean_boundary": {"method": "r²SCAN", "crystal": "bcc", "sigma": 3, "disorientation_deg": 60.0, "energy_J_m2": 1.384, "excess_volume_A": 0.11, "work_of_separation_J_m2": 3.64, "roomiest_hole_radius_A": 2.14, "roomiest_hole_radius_in_the_bulk_A": 1.85, "repeat_in_coincidence_cells": 1, "found_by": "A search of 2,917 trials on interatomic potentials, ranked by the learned PET-MAD, varied the grains' slide, the boundary's number of atoms and its repeat, at the crystal's composition. r²SCAN relaxed the lowest candidates, and this is the lowest of those that ended soundly, or the simplest that ties with it. Another form lies within 3% of its energy."}, "doubts": ["Some of these results are doubtful; see the notes after them."], "in_the_perfect_crystal": [{"defect": "C on a site", "searched": {"PET-MAD": {"starts": 5, "forms": 1}, "r²SCAN": {"forms": 1}}, "forms": [{"form": "A", "C": {"neighbours_A": {"Nb": [2.15, 2.15, 2.15, 2.15, 2.2]}, "next_atom_beyond_those_A": 3.69, "Voronoi_volume_A3": 14.0, "from_the_nearest_Nb_site_A": 1.56, "Bader_charge_e": -1.69}, "over_the_lowest_form_eV": {"r²SCAN": 0.0}}], "lowest_form_over_the_lowest_state_of_C_here_eV": {"r²SCAN": 2.86, "PBEsol": 2.82, "RPBE": 2.65}}, {"defect": "C as an interstitial", "searched": {"PET-MAD": {"starts": 18, "forms": 1, "paths": 10}, "r²SCAN": {"forms": 1, "paths": 1}}, "forms": [{"form": "A", "C": {"neighbours_A": {"Nb": [2.07, 2.07, 2.23, 2.23, 2.23, 2.23]}, "next_atom_beyond_those_A": 3.7, "Voronoi_volume_A3": 10.3, "Bader_charge_e": -1.88}, "over_the_lowest_form_eV": {"r²SCAN": 0.0}}], "lowest_form_over_the_lowest_state_of_C_here_eV": {"r²SCAN": 0.0, "PBEsol": 0.0, "RPBE": 0.0}, "main_hops": [{"hop": 1, "between_forms": ["A", "A"], "atoms_that_move_A": [["C", 1.65]], "C_at_the_top": {"neighbours_A": {"Nb": [2.06, 2.06, 2.06, 2.07]}, "next_atom_beyond_those_A": 2.95, "Voronoi_volume_A3": 11.5, "Bader_charge_e": -1.69}, "top_over_its_two_ends_eV": {"r²SCAN": [1.39, 1.39]}, "top_over_the_lowest_form_eV": {"r²SCAN": 1.39}}], "lowest_route_in_any_direction": {"hops_in_a_repeat": 2, "repeat_A": 3.3, "highest_hop": 1, "migration_barrier_eV": {"r²SCAN": 1.39, "PBEsol": 1.44, "RPBE": 1.35}}}], "at_the_boundary": [{"defect": "C on a site", "searched": {"PET-MAD": {"starts": 25, "forms": 12}, "r²SCAN": {"forms": 3}}, "forms": [{"form": "A", "C": {"height_A": 1.49, "neighbours_A": {"Nb": [2.11, 2.13, 2.24, 2.25, 2.28, 2.3]}, "next_atom_beyond_those_A": 3.62, "Voronoi_volume_A3": 11.5, "from_the_nearest_Nb_site_A": 1.21, "Bader_charge_e": -1.83}, "over_the_lowest_form_eV": {"r²SCAN": 0.0}}, {"form": "B", "C": {"height_A": 1.47, "neighbours_A": {"Nb": [2.1, 2.14, 2.22, 2.28, 2.28, 2.31]}, "next_atom_beyond_those_A": 3.59, "Voronoi_volume_A3": 11.5, "from_the_nearest_Nb_site_A": 1.07, "Bader_charge_e": -1.83}, "over_the_lowest_form_eV": {"r²SCAN": 0.05}}], "lowest_form_over_the_lowest_state_of_C_here_eV": {"r²SCAN": 0.24, "PBEsol": 0.21, "RPBE": 0.23}}, {"defect": "C as an interstitial", "searched": {"PET-MAD": {"starts": 124, "forms": 55, "paths": 1484}, "r²SCAN": {"forms": 36, "paths": 6, "further_tops_looked_at": 33}}, "forms": [{"form": "A", "C": {"height_A": 2.77, "neighbours_A": {"Nb": [2.15, 2.18, 2.18, 2.19, 2.21, 2.23]}, "next_atom_beyond_those_A": 3.62, "Voronoi_volume_A3": 10.7, "Bader_charge_e": -1.85}, "over_the_lowest_form_eV": {"r²SCAN": 0.0}}, {"form": "B", "C": {"height_A": 2.78, "neighbours_A": {"Nb": [2.16, 2.17, 2.17, 2.19, 2.21, 2.23]}, "next_atom_beyond_those_A": 3.6, "Voronoi_volume_A3": 10.8, "Bader_charge_e": -1.84}, "over_the_lowest_form_eV": {"r²SCAN": 0.01}}, {"form": "C", "C": {"height_A": 2.8, "neighbours_A": {"Nb": [2.16, 2.17, 2.18, 2.19, 2.21, 2.23]}, "next_atom_beyond_those_A": 3.6, "Voronoi_volume_A3": 10.8, "Bader_charge_e": -1.84}, "host_atoms_well_off_their_sites": 1, "over_the_lowest_form_eV": {"r²SCAN": 0.01}}, {"form": "D", "C": {"height_A": 0.04, "neighbours_A": {"Nb": [2.15, 2.16, 2.18, 2.2, 2.2, 2.2]}, "next_atom_beyond_those_A": 3.5, "Voronoi_volume_A3": 10.8, "Bader_charge_e": -1.85}, "over_the_lowest_form_eV": {"r²SCAN": 0.08}}, {"form": "E", "C": {"height_A": 0.02, "neighbours_A": {"Nb": [2.16, 2.16, 2.18, 2.2, 2.2, 2.2]}, "next_atom_beyond_those_A": 3.5, "Voronoi_volume_A3": 10.8, "Bader_charge_e": -1.85}, "over_the_lowest_form_eV": {"r²SCAN": 0.1}}, {"form": "F", "C": {"height_A": 0.0, "neighbours_A": {"Nb": [2.17, 2.18, 2.18, 2.19, 2.2, 2.2]}, "next_atom_beyond_those_A": 3.56, "Voronoi_volume_A3": 10.9, "Bader_charge_e": -1.85}, "over_the_lowest_form_eV": {"r²SCAN": 0.14}}, {"form": "G", "C": {"height_A": 1.4, "neighbours_A": {"Nb": [2.12, 2.12, 2.28, 2.31, 2.36, 2.41, 2.44]}, "next_atom_beyond_those_A": 3.69, "Voronoi_volume_A3": 10.8, "Bader_charge_e": -1.83}, "host_atoms_well_off_their_sites": 1, "over_the_lowest_form_eV": {"r²SCAN": 0.51}}, {"form": "H", "C": {"height_A": 1.42, "neighbours_A": {"Nb": [2.12, 2.12, 2.28, 2.3, 2.37, 2.41, 2.44]}, "next_atom_beyond_those_A": 3.68, "Voronoi_volume_A3": 10.8, "Bader_charge_e": -1.82}, "host_atoms_well_off_their_sites": 1, "over_the_lowest_form_eV": {"r²SCAN": 0.54}}], "lowest_form_over_the_lowest_state_of_C_here_eV": {"r²SCAN": 0.0, "PBEsol": 0.0, "RPBE": 0.0}, "main_hops": [{"hop": 1, "between_forms": ["E", "F"], "atoms_that_move_A": [["C", 2.08]], "C_at_the_top": {"height_A": 0.02, "neighbours_A": {"Nb": [2.13, 2.17, 2.32]}, "next_atom_beyond_those_A": 2.68, "Voronoi_volume_A3": 13.0, "Bader_charge_e": -1.56}, "top_over_its_two_ends_eV": {"r²SCAN": [0.93, 0.89]}, "top_over_the_lowest_form_eV": {"r²SCAN": 1.03}}, {"hop": 2, "between_forms": ["F", "D"], "atoms_that_move_A": [["C", 2.06]], "C_at_the_top": {"height_A": 0.03, "neighbours_A": {"Nb": [2.13, 2.17, 2.31]}, "next_atom_beyond_those_A": 2.66, "Voronoi_volume_A3": 13.0, "Bader_charge_e": -1.56}, "top_over_its_two_ends_eV": {"r²SCAN": [0.89, 0.95]}, "top_over_the_lowest_form_eV": {"r²SCAN": 1.03}}, {"hop": 3, "between_forms": ["F", "G"], "atoms_that_move_A": [["C", 1.89], ["Nb", 1.29]], "C_at_the_top": {"height_A": 0.92, "neighbours_A": {"Nb": [2.11, 2.14, 2.17, 2.29, 2.39, 2.6]}, "next_atom_beyond_those_A": 2.79, "Voronoi_volume_A3": 12.0, "Bader_charge_e": -1.69}, "top_over_its_two_ends_eV": {"r²SCAN": [1.16, 0.79]}, "top_over_the_lowest_form_eV": {"r²SCAN": 1.31}}, {"hop": 4, "between_forms": ["H", "F"], "atoms_that_move_A": [["C", 1.9], ["Nb", 1.29]], "C_at_the_top": {"height_A": 0.94, "neighbours_A": {"Nb": [2.11, 2.12, 2.17, 2.28, 2.42, 2.55]}, "next_atom_beyond_those_A": 2.86, "Voronoi_volume_A3": 12.0, "Bader_charge_e": -1.7}, "top_over_its_two_ends_eV": {"r²SCAN": [0.79, 1.19]}, "top_over_the_lowest_form_eV": {"r²SCAN": 1.33}}, {"hop": 5, "between_forms": ["G", "E"], "atoms_that_move_A": [["C", 1.92], ["Nb", 1.3]], "C_at_the_top": {"height_A": 0.93, "neighbours_A": {"Nb": [2.11, 2.15, 2.16, 2.28, 2.37, 2.61, 2.72]}, "next_atom_beyond_those_A": 3.53, "Voronoi_volume_A3": 11.9, "Bader_charge_e": -1.7}, "top_over_its_two_ends_eV": {"r²SCAN": [0.83, 1.24]}, "top_over_the_lowest_form_eV": {"r²SCAN": 1.34}}, {"hop": 6, "between_forms": ["H", "D"], "atoms_that_move_A": [["C", 1.94], ["Nb", 1.3]], "C_at_the_top": {"height_A": 0.95, "neighbours_A": {"Nb": [2.11, 2.17, 2.17, 2.29, 2.34, 2.64, 2.74]}, "next_atom_beyond_those_A": 3.51, "Voronoi_volume_A3": 12.0, "Bader_charge_e": -1.69}, "top_over_its_two_ends_eV": {"r²SCAN": [0.85, 1.3]}, "top_over_the_lowest_form_eV": {"r²SCAN": 1.39}}], "lowest_route_along_[1-10]": {"hops_in_a_repeat": 3, "repeat_A": {"[1-10]": 4.67, "[11-2]": 0.0}, "highest_hop": 5, "migration_barrier_eV": {"r²SCAN": 1.34, "PBEsol": 1.28, "RPBE": 1.27}}, "lowest_route_along_[11-2]": {"hops_in_a_repeat": 3, "repeat_A": {"[1-10]": 2.34, "[11-2]": 4.05}, "highest_hop": 6, "migration_barrier_eV": {"r²SCAN": 1.39, "PBEsol": 1.33, "RPBE": 1.31}}}], "result": {"in the perfect crystal": {"carried_in_r²SCAN_by": "C as an interstitial", "activation_energy_eV": {"r²SCAN": 1.39, "PBEsol": 1.44, "RPBE": 1.35}}, "along [1-10]": {"carried_in_r²SCAN_by": "C as an interstitial", "activation_energy_eV": {"r²SCAN": 1.34, "PBEsol": 1.28, "RPBE": 1.27}}, "along [11-2]": {"carried_in_r²SCAN_by": "C as an interstitial", "activation_energy_eV": {"r²SCAN": 1.39, "PBEsol": 1.33, "RPBE": 1.31}}, "segregation_energy_eV_negative_if_bound": {"r²SCAN": -0.52, "PBEsol": -0.56, "RPBE": -0.49}, "easiest_top_over_the_lowest_state_in_the_perfect_crystal_eV": {"r²SCAN": 0.82, "PBEsol": 0.72, "RPBE": 0.78}, "easiest_direction_less_the_perfect_crystal_eV": {"r²SCAN": -0.05, "PBEsol": -0.16, "RPBE": -0.08}, "agreement": "In PBEsol and RPBE the activation energy is lower along the boundary. In r²SCAN the difference is within 0.05 eV of zero. They span 0.11 eV, or 69% of the largest.", "with_the_segregation_energy_counted": {"about": "That difference plus the segregation energy is the change in the activation energy of the flux of C, while it's dilute and in equilibrium with the perfect crystal. A strongly bound one soon fills its sites, and then gains less.", "easiest_direction_less_the_perfect_crystal_eV": {"r²SCAN": -0.58, "PBEsol": -0.72, "RPBE": -0.56}, "agreement": "The methods agree on the sign. In r²SCAN, PBEsol and RPBE that flux has a lower activation energy along the boundary. They span 0.16 eV, or 22% of the largest."}, "log10_rates": {"about": "The common logarithm of (kT/h) exp(−E/kT), per second, with that activation energy as E. The prefactor is assumed, and entropies and correlation are left out, so it may be off by a few powers of ten.", "at_100_C": {"easiest direction": {"r²SCAN": -5.2, "PBEsol": -4.4, "RPBE": -4.3, "spread": 0.9}, "perfect crystal": {"r²SCAN": -5.9, "PBEsol": -6.6, "RPBE": -5.3, "spread": 1.3}}, "at_400_C": {"easiest direction": {"r²SCAN": 3.1, "PBEsol": 3.6, "RPBE": 3.6, "spread": 0.5}, "perfect crystal": {"r²SCAN": 2.7, "PBEsol": 2.4, "RPBE": 3.0, "spread": 0.6}}}}, "structures": {"of": "C as an interstitial, at the boundary, relaxed in r²SCAN", "cell_A": [[9.3435, 0.0, 0.0], [4.6718, 8.0917, 0.0], [0.0, 0.0, 26.9223]], "boundary_at_z_A": 13.46, "symbols": "Nb Nb Nb Nb Nb Nb Nb Nb Nb Nb Nb Nb Nb Nb Nb Nb Nb Nb Nb Nb Nb Nb Nb Nb Nb Nb Nb Nb Nb Nb Nb Nb Nb Nb Nb Nb Nb Nb Nb Nb Nb Nb Nb Nb Nb Nb Nb Nb Nb Nb Nb Nb Nb Nb Nb Nb Nb Nb Nb Nb Nb Nb Nb Nb Nb Nb Nb Nb Nb Nb Nb Nb Nb Nb Nb Nb Nb Nb Nb Nb Nb Nb Nb Nb Nb Nb Nb Nb Nb Nb Nb Nb Nb Nb Nb Nb Nb Nb Nb Nb Nb Nb Nb Nb Nb Nb Nb Nb Nb Nb Nb Nb C", "lowest_form_A": [[2.41, 0.21, 1.22], [2.43, 2.92, 1.87], [2.25, 2.47, 25.03], [4.58, 3.85, 25.69], [4.66, 1.36, 26.91], [4.75, 4.26, 1.22], [4.77, 6.96, 1.87], [4.58, 6.52, 25.03], [6.92, 7.9, 25.69], [7.0, 5.4, 26.91], [7.08, 0.21, 1.22], [7.1, 2.92, 1.87], [6.92, 2.47, 25.03], [9.25, 3.85, 25.69], [9.34, 1.36, 26.91], [9.42, 4.26, 1.22], [9.44, 6.96, 1.87], [9.25, 6.52, 25.03], [11.59, 7.9, 25.69], [11.67, 5.4, 26.91], [4.76, 1.57, 2.88], [2.44, 0.23, 3.89], [2.43, 2.91, 4.8], [4.77, 1.55, 5.78], [2.42, 0.18, 6.71], [2.43, 2.88, 7.64], [4.77, 1.52, 8.59], [2.42, 0.16, 9.53], [2.42, 2.85, 10.52], [4.76, 1.48, 11.4], [2.47, 0.16, 12.22], [2.36, 2.66, 13.42], [4.62, 3.96, 14.79], [4.72, 1.26, 14.57], [2.32, 2.39, 16.33], [4.6, 3.84, 17.4], [4.55, 1.12, 18.08], [2.24, 2.46, 19.23], [4.58, 3.78, 20.18], [4.59, 1.13, 21.12], [2.25, 2.47, 22.1], [4.57, 3.8, 23.01], [4.58, 1.13, 24.02], [7.1, 5.61, 2.88], [4.77, 4.27, 3.9], [4.77, 6.96, 4.8], [7.1, 5.59, 5.77], [4.77, 4.25, 6.71], [4.76, 6.91, 7.67], [7.1, 5.56, 8.64], [4.76, 4.22, 9.55], [4.75, 6.88, 10.55], [7.06, 5.56, 11.6], [4.77, 4.05, 12.28], [4.64, 6.68, 13.35], [6.85, 7.84, 14.73], [6.97, 5.19, 15.36], [4.52, 6.5, 16.34], [6.7, 7.75, 17.51], [6.93, 5.14, 18.3], [4.53, 6.5, 19.3], [6.91, 7.86, 20.24], [6.91, 5.17, 21.14], [4.56, 6.51, 22.13], [6.91, 7.86, 23.01], [6.92, 5.17, 24.01], [9.43, 1.57, 2.88], [7.11, 0.23, 3.9], [7.11, 2.91, 4.8], [9.44, 1.54, 5.77], [7.12, 0.18, 6.71], [7.1, 2.88, 7.64], [9.44, 1.52, 8.63], [7.12, 0.16, 9.53], [7.12, 2.86, 10.51], [9.44, 1.46, 11.58], [7.02, 0.17, 12.22], [7.08, 2.7, 13.43], [9.32, 3.89, 14.68], [9.27, 1.18, 15.34], [6.99, 2.53, 16.32], [9.29, 3.85, 17.36], [9.21, 1.15, 18.3], [6.95, 2.5, 19.22], [9.27, 3.83, 20.19], [9.24, 1.12, 21.14], [6.92, 2.47, 22.1], [9.25, 3.82, 23.01], [9.25, 1.14, 24.01], [11.77, 5.61, 2.88], [9.44, 4.27, 3.89], [9.44, 6.95, 4.8], [11.78, 5.59, 5.77], [9.44, 4.24, 6.71], [9.44, 6.92, 7.64], [11.77, 5.56, 8.64], [9.44, 4.21, 9.54], [9.43, 6.87, 10.5], [11.78, 5.55, 11.61], [9.44, 4.17, 12.19], [9.36, 6.73, 13.38], [11.7, 7.88, 14.7], [11.57, 5.18, 15.31], [9.22, 6.66, 16.32], [11.61, 7.88, 17.36], [11.56, 5.17, 18.24], [9.24, 6.54, 19.23], [11.54, 7.89, 20.18], [11.58, 5.17, 21.1], [9.25, 6.52, 22.1], [11.57, 7.87, 23.01], [11.58, 5.18, 24.01], [3.55, 0.56, 16.23]], "top_of_the_easiest_route_A": [[2.41, 0.21, 1.22], [2.43, 2.92, 1.87], [2.25, 2.47, 25.03], [4.58, 3.85, 25.69], [4.66, 1.36, 26.91], [4.75, 4.26, 1.22], [4.77, 6.96, 1.87], [4.58, 6.52, 25.03], [6.92, 7.9, 25.69], [7.0, 5.4, 26.91], [7.08, 0.21, 1.22], [7.1, 2.92, 1.87], [6.92, 2.47, 25.03], [9.25, 3.85, 25.69], [9.34, 1.36, 26.91], [9.42, 4.26, 1.22], [9.44, 6.96, 1.87], [9.25, 6.52, 25.03], [11.59, 7.9, 25.69], [11.67, 5.4, 26.91], [4.75, 1.59, 2.88], [2.42, 0.27, 3.89], [2.41, 2.97, 4.78], [4.72, 1.63, 5.75], [2.4, 0.3, 6.71], [2.39, 3.0, 7.63], [4.69, 1.68, 8.61], [2.37, 0.34, 9.52], [2.4, 3.03, 10.56], [4.66, 1.77, 11.6], [2.4, 0.28, 12.23], [2.35, 2.65, 13.47], [4.78, 3.46, 14.74], [4.59, 0.86, 15.34], [2.36, 2.31, 16.37], [4.65, 3.64, 17.43], [4.62, 0.97, 18.31], [2.31, 2.36, 19.26], [4.61, 3.72, 20.2], [4.61, 1.04, 21.15], [2.27, 2.41, 22.11], [4.59, 3.77, 23.02], [4.58, 1.11, 24.02], [7.09, 5.64, 2.88], [4.75, 4.32, 3.89], [4.74, 7.02, 4.8], [7.07, 5.68, 5.76], [4.72, 4.35, 6.7], [4.71, 7.05, 7.63], [7.04, 5.71, 8.6], [4.69, 4.38, 9.55], [4.67, 7.09, 10.43], [7.02, 5.75, 11.51], [4.72, 4.5, 12.41], [4.49, 7.28, 13.25], [6.85, 7.56, 14.64], [7.08, 4.93, 15.36], [4.65, 6.36, 16.38], [6.96, 7.67, 17.38], [6.99, 5.03, 18.3], [4.62, 6.4, 19.29], [6.95, 7.76, 20.2], [6.96, 5.1, 21.14], [4.6, 6.46, 22.12], [6.92, 7.82, 23.01], [6.93, 5.16, 24.02], [9.42, 1.59, 2.88], [7.09, 0.27, 3.89], [7.07, 2.97, 4.79], [9.4, 1.63, 5.77], [7.04, 0.29, 6.7], [7.03, 3.01, 7.63], [9.37, 1.67, 8.6], [7.0, 0.32, 9.48], [6.96, 3.04, 10.51], [9.34, 1.69, 11.48], [6.81, 0.26, 12.13], [7.13, 2.57, 13.41], [9.44, 3.7, 14.69], [9.36, 1.05, 15.48], [7.06, 2.34, 16.44], [9.39, 3.71, 17.37], [9.33, 1.0, 18.31], [6.99, 2.38, 19.3], [9.33, 3.75, 20.19], [9.29, 1.06, 21.13], [6.95, 2.42, 22.11], [9.27, 3.78, 23.01], [9.26, 1.12, 24.02], [11.76, 5.64, 2.88], [9.42, 4.31, 3.89], [9.41, 7.01, 4.79], [11.73, 5.67, 5.76], [9.39, 4.33, 6.7], [9.38, 7.02, 7.63], [11.7, 5.69, 8.6], [9.37, 4.33, 9.52], [9.31, 6.99, 10.51], [11.66, 5.69, 11.54], [9.34, 4.27, 12.22], [9.29, 6.61, 13.47], [11.59, 7.89, 14.72], [11.86, 5.15, 15.09], [9.34, 6.39, 16.34], [11.64, 7.76, 17.39], [11.68, 5.07, 18.23], [9.31, 6.42, 19.24], [11.63, 7.78, 20.2], [11.62, 5.11, 21.14], [9.28, 6.46, 22.11], [11.6, 7.82, 23.02], [11.6, 5.16, 24.03], [5.0, 5.58, 14.4]]}, "notes_on_the_results": {"doubts": ["For C as an interstitial, at the boundary: at its highest point along [11-2] the two sides have sheared by 0.4 Å, which one defect couldn't do to a wide boundary, so that barrier may depend on the cell's width."]}, "run_times": ["search for forms and paths on the learned potential PET-MAD, 17 runs (112 to 129 atoms): 2 to 1,236 s each on 8 vCPUs (AMD EPYC, Intel Xeon).", "search for forms and paths on the learned potential PET-MAD (113 atoms): 2,781 s on 16 vCPUs (AMD EPYC).", "r²SCAN relaxations of forms, paths and saddles in the DFT code, 75 runs (112 to 129 atoms): 102 to 4,808 s each on 8 vCPUs (AMD EPYC, AMD EPYC 9755, Intel Xeon).", "r²SCAN single point, with a search for lower electronic states, in the DFT code, 16 runs (112 to 113 atoms): 414 to 1,065 s each on 16 vCPUs (AMD EPYC, AMD EPYC 9755, AMD EPYC 9R45, Intel Xeon).", "PBEsol stresses of the perfect crystal, for its lattice, in the DFT code (1 atoms): 9 s on 16 vCPUs (AMD EPYC).", "PBEsol single point, with a search for lower electronic states, in the DFT code, 8 runs (112 to 113 atoms): 22 to 34 s each on one H100.", "RPBE stresses of the perfect crystal, for its lattice, in the DFT code (1 atoms): 7 s on 16 vCPUs (AMD EPYC).", "RPBE single point, with a search for lower electronic states, in the DFT code, 8 runs (112 to 113 atoms): 23 to 27 s each on one H100.", "r²SCAN single point, with a search for lower electronic states, in the DFT code, 5 runs (112 to 129 atoms): 29 to 42 s each on one H200.", "PBEsol single point, with a search for lower electronic states, in the DFT code, 3 runs (112 to 128 atoms): 14 to 23 s each on one H200.", "RPBE single point, with a search for lower electronic states, in the DFT code, 3 runs (112 to 128 atoms): 17 to 22 s each on one H200.", "PBEsol single point, with a search for lower electronic states, in the DFT code, 2 runs (129 atoms): 184 to 260 s each on 16 vCPUs (AMD EPYC).", "RPBE single point, with a search for lower electronic states, in the DFT code, 2 runs (129 atoms): 287 to 301 s each on 16 vCPUs (AMD EPYC)."]}